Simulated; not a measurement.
{"series": "Adsorption of AlCl3 on β-Si₃N₄(0001), beyond DFT", "what_changes": "how the surface is ended", "about": "These values are gathered from the members' own records, and the series may have further members that aren't given here. A pair of members is compared in the methods that have both. The methods disagree on it if two put it in opposite orders, each by more than any stated margin, and it's otherwise too close to tell if one is within that margin. Signs are counted likewise. A percentage is null where the mean size is within the margin. Agreement between methods doesn't show that they're right.", "quantities": [{"quantity": "adsorption energy, in eV", "methods_and_checks": ["Plane-wave PAW DFT, with one adsorbate in a periodic slab's cell. A learned potential proposed the poses, r²SCAN+rVV10 relaxed the best, and the other functionals took its lowest structure, which they relaxed again on metals and left as it was elsewhere, so another form may be lower in them. Each value is for the lowest structure found in which the adsorbate stays whole, counted from the clean slab and the free adsorbate, and is negative for binding. A member that reacted in every start, or in effect in its lowest structure, is missing. Reactions weren't searched for and no barrier was calculated, so a member with no remark on a lower product may be only metastable too. Members can also differ in their cell, as each one's coverage shows, and unlike surfaces in their slab's thickness and in how fully they're ended. The methods beyond DFT are single points on r²SCAN+rVV10's structures. The RPA takes the whole slab and PBEsol's orbitals, and rSE adds renormalised single excitations. A CCSD(T)-corrected value is RPA+rSE's on the slab, or failing that r²SCAN+rVV10's, plus CCSD(T)'s difference from it on a capped cluster."], "members": [{"member": "bare β-Si₃N₄(0001)", "note": "0.7 per nm²; Al bonded to the surface's N at 1.79 Å; counted from a metastable form of the clean slab; counted from the monomer, though its vapour can be largely dimers; the search also met a lower product of a reaction, at -5.77 eV in r²SCAN+rVV10; in r²SCAN+rVV10 its class is unchecked against measurements; in CCSD(T) its class is unchecked against measurements", "CCSD(T)-corrected": -4.12, "RPA+rSE": -3.97, "RPA": -3.93, "r²SCAN+rVV10": -4.21, "rev-vdW-DF2": -3.83, "RPBE-D3": -3.63, "HSE06-D3": -4.51, "ωB97M-V": -4.28}, {"member": "β-Si₃N₄(0001) with 6.0 Cl and 6.0 NH per nm²", "note": "0.7 per nm²; Al bonded to the surface's Cl at 2.54 Å; counted from the monomer, though its vapour can be largely dimers; in r²SCAN+rVV10 its class is unchecked against measurements; in CCSD(T) its class is unchecked against measurements", "CCSD(T)-corrected": -0.47, "RPA+rSE": -0.47, "RPA": -0.36, "r²SCAN+rVV10": -0.49, "rev-vdW-DF2": -0.42, "RPBE-D3": -0.38, "HSE06-D3": -0.61, "ωB97M-V": -0.52}, {"member": "β-Si₃N₄(0001) with 6.0 F and 6.0 NH per nm²", "note": "0.7 per nm²; Al bonded to the surface's F at 1.88 Å; counted from the monomer, though its vapour can be largely dimers; in r²SCAN+rVV10 its class is unchecked against measurements; in CCSD(T) its class is unchecked against measurements", "CCSD(T)-corrected": -0.99, "RPA+rSE": -0.98, "RPA": -0.87, "r²SCAN+rVV10": -1.08, "rev-vdW-DF2": -0.89, "RPBE-D3": -0.86, "HSE06-D3": -1.14, "ωB97M-V": -1.09}, {"member": "β-Si₃N₄(0001) with 6.0 Si–H and 6.0 NH per nm²", "note": "0.7 per nm²; Al bonded to the surface's N at 2.03 Å, hydrogen-bonded; counted from the monomer, though its vapour can be largely dimers; in r²SCAN+rVV10 its class is unchecked against measurements; in CCSD(T) its class is unchecked against measurements", "CCSD(T)-corrected": -1.53, "RPA+rSE": -1.58, "RPA": -1.39, "r²SCAN+rVV10": -1.58, "rev-vdW-DF2": -1.46, "RPBE-D3": -1.51, "HSE06-D3": -1.78, "ωB97M-V": -1.66}, {"member": "β-Si₃N₄(0001) with 6.0 NH₂ and 6.0 NH per nm²", "note": "0.7 per nm²; Al bonded to the surface's N at 1.92 Å; counted from the monomer, though its vapour can be largely dimers; in r²SCAN+rVV10 its class is unchecked against measurements; in CCSD(T) its class is unchecked against measurements", "CCSD(T)-corrected": -2.3, "RPA+rSE": -2.27, "RPA": -2.17, "r²SCAN+rVV10": -2.4, "rev-vdW-DF2": -2.18, "RPBE-D3": -2.24, "HSE06-D3": -2.56, "ωB97M-V": -2.38}, {"member": "β-Si₃N₄(0001) with 6.0 OH and 6.0 NH per nm²", "note": "0.7 per nm²; Al bonded to the surface's O at 1.75 Å, hydrogen-bonded, with 1 O–H bond of the slab opened; counted from a metastable form of the clean slab; counted from the monomer, though its vapour can be largely dimers; in r²SCAN+rVV10 its class is unchecked against measurements; in CCSD(T) its class is unchecked against measurements", "CCSD(T)-corrected": -2.06, "RPA+rSE": -2.09, "RPA": -2.03, "r²SCAN+rVV10": -2.22, "rev-vdW-DF2": -1.98, "RPBE-D3": -1.89, "HSE06-D3": -2.3, "ωB97M-V": -2.25}], "agreement": {"margin": 0.05, "all methods": {"on_each_member's_sign": {"agree": 6, "disagree": 0}, "on_each_pair's_order": {"agree": 15, "disagree": 0}}, "RPA+rSE against CCSD(T)-corrected": {"on_each_member's_sign": {"agree": 6, "disagree": 0}, "on_each_pair's_order": {"agree": 15, "disagree": 0}, "mean_difference": 0.0183, "mean_absolute_difference_as_percent_of_the_mean_size": 2.4, "mean_absolute_difference_in_changes_between_members_as_percent_of_their_mean_size": 5.2}, "RPA against CCSD(T)-corrected": {"on_each_member's_sign": {"agree": 6, "disagree": 0}, "on_each_pair's_order": {"agree": 15, "disagree": 0}, "mean_difference": 0.12, "mean_absolute_difference_as_percent_of_the_mean_size": 6.3, "mean_absolute_difference_in_changes_between_members_as_percent_of_their_mean_size": 4.0}, "r²SCAN+rVV10 against CCSD(T)-corrected": {"on_each_member's_sign": {"agree": 6, "disagree": 0}, "on_each_pair's_order": {"agree": 15, "disagree": 0}, "mean_difference": -0.085, "mean_absolute_difference_as_percent_of_the_mean_size": 4.4, "mean_absolute_difference_in_changes_between_members_as_percent_of_their_mean_size": 3.7}, "rev-vdW-DF2 against CCSD(T)-corrected": {"on_each_member's_sign": {"agree": 6, "disagree": 0}, "on_each_pair's_order": {"agree": 15, "disagree": 0}, "mean_difference": 0.118, "mean_absolute_difference_as_percent_of_the_mean_size": 6.2, "mean_absolute_difference_in_changes_between_members_as_percent_of_their_mean_size": 6.0}, "RPBE-D3 against CCSD(T)-corrected": {"on_each_member's_sign": {"agree": 6, "disagree": 0}, "on_each_pair's_order": {"agree": 15, "disagree": 0}, "mean_difference": 0.16, "mean_absolute_difference_as_percent_of_the_mean_size": 8.4, "mean_absolute_difference_in_changes_between_members_as_percent_of_their_mean_size": 12.0}, "HSE06-D3 against CCSD(T)-corrected": {"on_each_member's_sign": {"agree": 6, "disagree": 0}, "on_each_pair's_order": {"agree": 15, "disagree": 0}, "mean_difference": -0.238, "mean_absolute_difference_as_percent_of_the_mean_size": 12.5, "mean_absolute_difference_in_changes_between_members_as_percent_of_their_mean_size": 7.0}, "ωB97M-V against CCSD(T)-corrected": {"on_each_member's_sign": {"agree": 6, "disagree": 0}, "on_each_pair's_order": {"agree": 15, "disagree": 0}, "mean_difference": -0.118, "mean_absolute_difference_as_percent_of_the_mean_size": 6.2, "mean_absolute_difference_in_changes_between_members_as_percent_of_their_mean_size": 4.3}}}]}